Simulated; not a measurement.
{"series": "Adsorption of the hydrides of Si, P, S and Cl on diamond(111), with one H on each top C atom", "what_changes": "the element", "about": "These values are gathered from the members' own records, and the series may have further members that aren't given here. A pair of members is compared in the methods that have both. The methods disagree on it if two put it in opposite orders, each by more than any stated margin, and it's otherwise too close to tell if one is within that margin. Signs are counted likewise. A percentage is null where the mean size is within the margin. Agreement between methods doesn't show that they're right.", "quantities": [{"quantity": "adsorption energy, in eV", "methods_and_checks": ["Plane-wave PAW DFT, with one adsorbate in a periodic slab's cell. A learned potential proposed the poses, r²SCAN+rVV10 relaxed the best, and the other functionals took its lowest structure, which they relaxed again on metals and left as it was elsewhere, so another form may be lower in them. Each value is for the lowest structure found in which the adsorbate stays whole, counted from the clean slab and the free adsorbate, and is negative for binding. A member that reacted in every start, or in effect in its lowest structure, is missing. Reactions weren't searched for and no barrier was calculated, so a member with no remark on a lower product may be only metastable too. Members can also differ in their cell, as each one's coverage shows, and unlike surfaces in their slab's thickness and in how fully they're ended."], "members": [{"member": "SiH4", "note": "1.1 per nm²; no bond to the surface; its class is unchecked against measurements", "r²SCAN+rVV10": -0.17, "rev-vdW-DF2": -0.16, "RPBE-D3": -0.17, "HSE06-D3": -0.21, "ωB97M-V": -0.21}, {"member": "PH3", "note": "1.1 per nm²; no bond to the surface; its class is unchecked against measurements", "r²SCAN+rVV10": -0.17, "rev-vdW-DF2": -0.15, "RPBE-D3": -0.16, "HSE06-D3": -0.2, "ωB97M-V": -0.2}, {"member": "H2S", "note": "1.1 per nm²; no bond to the surface; its class is unchecked against measurements", "r²SCAN+rVV10": -0.15, "rev-vdW-DF2": -0.14, "RPBE-D3": -0.15, "HSE06-D3": -0.18, "ωB97M-V": -0.17}, {"member": "HCl", "note": "1.1 per nm²; no bond to the surface; its class is unchecked against measurements", "r²SCAN+rVV10": -0.14, "rev-vdW-DF2": -0.12, "RPBE-D3": -0.15, "HSE06-D3": -0.16, "ωB97M-V": -0.14}], "agreement": {"margin": 0.05, "all methods": {"on_each_member's_sign": {"agree": 4, "disagree": 0}, "on_each_pair's_order": {"agree": 0, "disagree": 0, "too_close_to_tell": 6}}, "rev-vdW-DF2 against r²SCAN+rVV10": {"on_each_member's_sign": {"agree": 4, "disagree": 0}, "on_each_pair's_order": {"agree": 0, "disagree": 0, "too_close_to_tell": 6}, "mean_difference": 0.015, "mean_absolute_difference_as_percent_of_the_mean_size": 9.5, "mean_absolute_difference_in_changes_between_members_as_percent_of_their_mean_size": null}, "RPBE-D3 against r²SCAN+rVV10": {"on_each_member's_sign": {"agree": 4, "disagree": 0}, "on_each_pair's_order": {"agree": 0, "disagree": 0, "too_close_to_tell": 6}, "mean_difference": 0.0, "mean_absolute_difference_as_percent_of_the_mean_size": 3.2, "mean_absolute_difference_in_changes_between_members_as_percent_of_their_mean_size": null}, "HSE06-D3 against r²SCAN+rVV10": {"on_each_member's_sign": {"agree": 4, "disagree": 0}, "on_each_pair's_order": {"agree": 0, "disagree": 0, "too_close_to_tell": 6}, "mean_difference": -0.03, "mean_absolute_difference_as_percent_of_the_mean_size": 19.0, "mean_absolute_difference_in_changes_between_members_as_percent_of_their_mean_size": null}, "ωB97M-V against r²SCAN+rVV10": {"on_each_member's_sign": {"agree": 4, "disagree": 0}, "on_each_pair's_order": {"agree": 0, "disagree": 0, "too_close_to_tell": 6}, "mean_difference": -0.0225, "mean_absolute_difference_as_percent_of_the_mean_size": 14.3, "mean_absolute_difference_in_changes_between_members_as_percent_of_their_mean_size": null}}}]}